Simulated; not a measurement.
{"formula": "RbCuMgTe2", "space_group": "Cmme", "property": "effective masses", "method": {"name": "r²SCAN+rVV10 without spin–orbit coupling or phonons, as the bare bands' conductivity masses, averaged over each edge's carriers at 300 K", "program": "The DFT code and BoltzTraP2 26.3.1", "known_error": "In our tests against HSE06 with spin–orbit coupling, r²SCAN's mean masses were 8% off for the electrons of 12 semiconductors and 13% off for the holes of nine, which were mostly too light."}, "notes": ["A carrier's mass is the harmonic mean over directions.", "The distance to the next band is the least at one k-point, among the states within 0.1 eV of the edge.", "Spin–orbit coupling on its heavy atoms can change the masses markedly.", "Coordinates of k are in the reciprocal axes of the conventional cell.", "The remaining notes are on the crystal's structure and ground state.", "r²SCAN+rVV10 puts Cu's and Ag's filled d levels too high, so such a compound's gap is typically 0.6 to 1.1 eV too narrow, and can close."], "structure": {"cell": {"a": 6.644, "b": 15.23, "c": 6.335}, "sites": [["Rb", "4g", 0, 0.25, 0.2357], ["Cu", "4c", 0, 0, 0], ["Mg", "4b", 0.25, 0, 0.5], ["Te", "8m", 0, 0.114, 0.7315]], "relaxed_in": "r²SCAN+rVV10", "starting_structure": "a guess, made by putting other elements into a known structure and scaling its cell"}, "values": {"electron_mass_mₑ": 0.44, "electron_masses_by_direction_mₑ": {"along b": 0.4, "along a": 0.46, "along c": 0.49}, "electron_density_of_states_mass_mₑ": 0.59, "effective_density_of_conduction_states_at_300_K_per_cm3": 1.1e+19, "conduction_bottom_at": "Γ", "distance_to_the_next_conduction_band_eV": 0.35, "hole_mass_mₑ": 1.8, "hole_masses_by_direction_mₑ": {"along b": 1.5, "along a": 1.9, "along c": 1.9}, "hole_density_of_states_mass_mₑ": 2.5, "effective_density_of_valence_states_at_300_K_per_cm3": 9.9e+19, "valence_top_at": "zone-boundary point k = (0, 0, 0.5)", "distance_to_the_next_valence_band_eV": 0.03}, "ground_state": {"method": "r²SCAN+rVV10", "program": "dft", "energy_above_hull_meV_per_atom": 81, "magnetic_order": "none"}, "run_times": {"this_property": ["r²SCAN+rVV10 single point with band energies (10 atoms, 36 k-points, bands at 36 k-points): 22 s on 4 vCPUs (Intel Xeon).", "r²SCAN+rVV10 single point with band energies, 5 runs (10 atoms, 36 k-points): from 10 s (bands at 210 k-points) to 45 s (bands at 320 k-points) on 16 vCPUs, summing to 2.2 min.", "BoltzTraP2, band interpolation and Boltzmann transport (10 atoms, 7 bands, 708 irreducible k-points): 16 s on 4 vCPUs (AMD EPYC).", "Together these used 39 vCPU-minutes."]}}